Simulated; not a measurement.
{"series": "Core-level shifts of the host's atoms around a guest on a site of Ga next to Mg on a site of Ga in β-Ga₂O₃", "what_changes": "the guest and the charge, and with them at times the shape or the kind of site", "about": "These values are gathered from the members' own records, and the series may have further members that aren't given here. A pair of members is compared in the methods that have both. The methods disagree on it if two put it in opposite orders, each by more than any stated margin, and it's otherwise too close to tell if one is within that margin. Signs are counted likewise. A percentage is null where the mean size is within the margin. Agreement between methods doesn't show that they're right.", "quantities": [{"quantity": "the O 1s shift of any O that is bonded to H, or else of the defect's own O, or else of the one whose bonds it changes most, or if our count of bonds finds none, of the one within 5.5 Å that has the largest initial-state shift, against its own site in the perfect crystal (or, if it's on none, the mean of the sites), in eV", "methods_and_checks": ["Each is a ΔSCF shift in VASP, with a whole core hole, on r²SCAN's structure in a cell of 170 sites, and is positive for a higher binding energy. A small v is a vacancy. This method missed its lab check: r²SCAN's shifts of hosts' atoms were a mean 56% off those measured for the same bonds at surfaces, at interfaces and in films, mostly too large at charged defects and too small at neutral ones, and its shifts of guests were 89% off. That of Si–H in silicon had the wrong sign, and no metal's line was checked."], "members": [{"member": "Al_Ga–Mg_Ga(-1)", "note": "The O is on or near a site of its own, 1.8 Å from the nearest part of the defect, and has 1 Ga at 1.81 Å, 1 Al at 1.83 Å and 1 Mg at 2.03 Å. The site of Ga that holds Mg is of kind 2 of 2, which has 6 O at 1.94 to 2.08 Å in the perfect crystal. The site of Ga that holds Al is of kind 2 of 2, which has 6 O at 1.94 to 2.08 Å in the perfect crystal.", "r²SCAN": -0.93, "HSE06": -0.97, "PBEsol": -0.91}, {"member": "Ge_Ga–Mg_Ga(0)", "note": "The O is on or near a site of its own, 1.7 Å from the nearest part of the defect, and has 1 Ge at 1.74 Å, 1 Ga at 1.98 Å and 1 Mg at 2.08 Å. The site of Ga that holds Ge is of kind 1 of 2, which has 4 O at 1.84 to 1.87 Å in the perfect crystal. The site of Ga that holds Mg is of kind 2 of 2, which has 6 O at 1.94 to 2.07 Å in the perfect crystal. Another O's initial-state shift in r²SCAN is the other way, -0.70 eV against this one's +0.20.", "r²SCAN": 0.36, "HSE06": 0.36, "PBEsol": 0.3}, {"member": "Hf_Ga–Mg_Ga(0)", "note": "The O is on or near a site of its own, 2.1 Å from the nearest part of the defect, and has 2 Ga at 1.86 to 2.02 Å, 1 Hf at 2.10 Å and 1 Mg at 2.19 Å. The site of Ga that holds Hf is of kind 2 of 2, which has 6 O at 1.94 to 2.07 Å in the perfect crystal. The site of Ga that holds Mg is of kind 2 of 2, which has 6 O at 1.94 to 2.07 Å in the perfect crystal. Another O's initial-state shift in r²SCAN is the other way, +0.27 eV against this one's -0.20.", "r²SCAN": -0.02, "HSE06": -0.01, "PBEsol": -0.03}, {"member": "In_Ga–Mg_Ga(-1)", "note": "The O is on or near a site of its own, 2.1 Å from the nearest part of the defect, and has 2 Ga at 1.84 to 2.01 Å, 1 Mg at 2.07 Å and 1 In at 2.17 Å. The site of Ga that holds In is of kind 2 of 2, which has 6 O at 1.94 to 2.07 Å in the perfect crystal. The site of Ga that holds Mg is of kind 2 of 2, which has 6 O at 1.94 to 2.07 Å in the perfect crystal.", "r²SCAN": -0.71, "HSE06": -0.72, "PBEsol": -0.7}], "agreement": {"margin": 0.1, "all methods": {"on_each_member's_sign": {"agree": 3, "disagree": 0, "too_close_to_tell": 1}, "on_each_pair's_order": {"agree": 6, "disagree": 0}}, "HSE06 against r²SCAN": {"on_each_member's_sign": {"agree": 3, "disagree": 0, "too_close_to_tell": 1}, "on_each_pair's_order": {"agree": 6, "disagree": 0}, "mean_difference": -0.01, "mean_absolute_difference_as_percent_of_the_mean_size": 3.0, "mean_absolute_difference_in_changes_between_members_as_percent_of_their_mean_size": 3.5}, "PBEsol against r²SCAN": {"on_each_member's_sign": {"agree": 3, "disagree": 0, "too_close_to_tell": 1}, "on_each_pair's_order": {"agree": 6, "disagree": 0}, "mean_difference": -0.01, "mean_absolute_difference_as_percent_of_the_mean_size": 5.0, "mean_absolute_difference_in_changes_between_members_as_percent_of_their_mean_size": 5.7}}}]}